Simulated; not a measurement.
{"title": "Ordered monolayers of R–CH=CH₂ (R = phenyl) on Si(110), with one H on each top Si atom", "method": "Plane-wave PAW DFT in VASP 6.6.1, at 0 K with no vibrations. rev-vdW-DF2 relaxed the structures, and r²SCAN+rVV10, optB88-vdW and BEEF-vdW are single points on those. The three vdW-DFs use VASP's recommended PAW datasets at 500 eV, and r²SCAN+rVV10 harder ones at 600 eV. The single points have real-space projectors, a dipole correction and on a metal a finer mesh of k-points than the relaxations. Smearing is Gaussian, of 0.15 eV on a metal and otherwise 0.03, and energies are extrapolated to none. At each density, rigid molecules with extended chains were packed from random starts, the learned potential PET-MAD-S with D3 relaxed and varied the best of those, and DFT relaxed the lowest few. The free molecule is the lowest of up to four conformers, with its chain extended.", "known_errors": "This kind of calculation missed our marks against measured monolayers, each of which was compared at its measured density, or else at the one with the lowest energy per molecule. For 33 layers the change of work function was off by 0.5 to 0.6 eV (69 to 87%, by the functional), mostly too negative, which is about as poor as guessing one value. Only 8 of those were measured from a clean face, and there rev-vdW-DF2 was off by 0.4 eV (56%). The tilts of 22 were off by 23° (109%), mostly too large. The thicknesses of 13 were off by 18%, and the densities of 18 by 19%, both mostly too small. The energies are unchecked. A second, harder search of 55 random layers found a packing over 0.1 eV lower for 3 of them, by up to 0.3 eV (16%). It moved their changes of work function, which depend strongly on the packing, by about 0.14 eV (12%) on average, and by up to 1.6 eV. Finer k-points moved 16 layers' energies by at most 0.02 eV (0.3% on average). The layer is a perfect crystal with at most three molecules in its cell, on a flat face. So small a cell can space the heads unevenly, which overstates a layer's crowding. A real layer has disordered chains, domains and pinholes, and may rebuild the face, as thiolates do on Cu, Ag and Au by binding adatoms. The search started from the stated form of the head, with acidic protons free to move, so another form may be lower. No barrier to forming the layer, or to its falling apart, was calculated. The energies leave out the entropy that a gas loses on binding, and any solvent, so they don't by themselves say which density forms. ", "face": {"name": "Si(110), with one H on each top Si atom", "made": "The slab was cut from the bulk crystal, with 5 atomic layers and an H-capped back. The lowest layer and its H are held. It keeps the lattice constants of r²SCAN+rVV10, and was relaxed again in each layer's own cell."}, "molecule": {"formula": "C₈H₈", "smiles": "C=Cc1ccccc1", "R": "phenyl"}, "equation": "Si–H* + R–CH=CH₂ → Si–CH₂CH₂R*", "notation": "* marks what is on the face, and a negative energy is downhill from the clean face and the gas. A tilt is from the face's normal, and the thickness runs from the clean face's highest atom to each molecule's highest, both other than H, and is averaged over the cell's molecules. The change of work function is that of the vacuum level over the face, against that under the slab. It leaves out band bending.", "layers": [{"molecules_per_nm²": 4.79, "area_per_molecule_Å²": 20.9, "molecules_in_the_cell": 2, "k_points": "2×3", "energy_of_the_equation_per_molecule_eV": {"rev-vdW-DF2": -1.58, "r²SCAN+rVV10": -1.69, "optB88-vdW": -1.73, "BEEF-vdW": -1.17}, "energy_per_area_in_rev-vdW-DF2_eV_per_nm²": -7.6, "change_of_work_function_eV": {"rev-vdW-DF2": -0.57, "r²SCAN+rVV10": -0.57, "optB88-vdW": -0.57, "BEEF-vdW": -0.56}, "tilt_of_each_tail_degrees": [20, 20], "thickness_Å": 6.9, "each_molecule's_bonds_to_the_face_Å": ["C–Si 1.92", "C–Si 1.92"], "packings_relaxed_with_the_potential": 80, "DFT's_other_packings_above_it_eV_per_molecule": [0.01, 0.06]}, {"molecules_per_nm²": 3.19, "area_per_molecule_Å²": 31.3, "molecules_in_the_cell": 2, "k_points": "2×3", "energy_of_the_equation_per_molecule_eV": {"rev-vdW-DF2": -1.56, "r²SCAN+rVV10": -1.64, "optB88-vdW": -1.68, "BEEF-vdW": -1.31}, "energy_per_area_in_rev-vdW-DF2_eV_per_nm²": -5.0, "change_of_work_function_eV": {"rev-vdW-DF2": -0.27, "r²SCAN+rVV10": -0.27, "optB88-vdW": -0.27, "BEEF-vdW": -0.26}, "tilt_of_each_tail_degrees": [44, 46], "thickness_Å": 6.0, "each_molecule's_bonds_to_the_face_Å": ["C–Si 1.91", "C–Si 1.92"], "packings_relaxed_with_the_potential": 80, "DFT's_other_packings_above_it_eV_per_molecule": [0.01, 0.02]}], "between_the_densities": {"molecules_per_nm²_with_the_lowest_energy_per_molecule": {"rev-vdW-DF2": 4.79, "r²SCAN+rVV10": 4.79, "optB88-vdW": 4.79, "BEEF-vdW": 3.19}, "one_density_is_within_0.05_eV_of_the_lowest_in_every_method": true, "energy_of_each_added_molecule_eV": {"from 3.19 to 4.79 per nm²": {"rev-vdW-DF2": -1.6, "r²SCAN+rVV10": -1.8, "optB88-vdW": -1.8, "BEEF-vdW": -0.9}}, "note": "An added molecule's energy is a small difference between two layers, which magnifies their errors several times."}, "structure_of_one_layer": {"molecules_per_nm²": 3.19, "cell_Å": [[11.531, 0.0, 0.0], [0.0, 5.436, 0.0], [0.0, 0.0, 36.0]], "atoms_Å": ["Si 9.61 4.08 2.21 held", "H 9.61 3.20 1.00 held", "Si 7.69 0.00 2.21 held", "H 7.69 0.87 1.00 held", "Si -0.00 1.36 4.14", "Si 9.60 2.72 4.15", "Si 1.92 4.08 6.05", "Si -0.01 5.43 6.06", "Si 3.85 1.36 7.98", "Si 1.92 2.70 7.95", "Si 5.76 4.09 9.96", "Si 3.83 5.42 9.88", "H 3.71 0.82 11.13", "Si 1.92 4.08 2.21 held", "H 1.92 3.20 1.00 held", "Si 0.00 0.00 2.21 held", "H 0.00 0.87 1.00 held", "Si 3.85 1.36 4.14", "Si 1.92 2.72 4.14", "Si 5.77 4.07 6.08", "Si 3.85 5.43 6.06", "Si 7.69 1.37 8.02", "Si 5.76 2.74 8.02", "Si 9.63 4.08 9.99", "Si 7.70 5.42 9.92", "H 7.72 0.83 11.16", "Si 5.77 4.08 2.21 held", "H 5.77 3.20 1.00 held", "Si 3.84 0.00 2.21 held", "H 3.84 0.87 1.00 held", "Si 7.69 1.35 4.14", "Si 5.77 2.72 4.14", "Si 9.61 4.07 6.09", "Si 7.69 5.44 6.08", "Si -0.00 1.35 7.98", "Si 9.62 2.73 8.04", "Si 1.94 4.03 9.87", "H 1.95 3.16 11.10", "Si 0.04 5.40 9.89", "H 0.16 0.84 11.11", "C 5.57 3.07 11.56", "C 5.72 3.86 12.87", "C 5.18 3.04 14.02", "C 5.90 1.94 14.50", "C 5.36 1.12 15.50", "C 4.10 1.40 16.03", "C 3.38 2.49 15.56", "C 3.92 3.31 14.56", "H 4.55 2.64 11.51", "H 6.26 2.21 11.55", "H 5.16 4.82 12.81", "H 6.78 4.12 13.03", "H 6.88 1.70 14.09", "H 5.93 0.26 15.87", "H 3.68 0.75 16.81", "H 2.38 2.71 15.96", "H 3.35 4.17 14.19", "C 9.64 3.05 11.61", "C 10.35 3.72 12.80", "C 10.48 2.74 13.94", "C 11.56 1.85 13.99", "C 11.63 0.85 14.97", "C 10.61 0.73 15.92", "C 9.53 1.62 15.89", "C 9.48 2.62 14.91", "H 8.60 2.80 11.88", "H 10.14 2.09 11.39", "H 9.80 4.62 13.13", "H 11.36 4.06 12.50", "H 12.37 1.94 13.25", "H 12.48 0.16 14.99", "H 10.65 -0.06 16.67", "H 8.74 1.55 16.63", "H 8.64 3.32 14.90"]}, "run_times": ["rev-vdW-DF2 relaxation of a molecule in VASP, with the learned potential PET-MAD-S choosing the steps (16 atoms): 182 s on 32 vCPUs (AMD EPYC).", "single points of a molecule in VASP, in rev-vdW-DF2, optB88-vdW, BEEF-vdW (16 atoms): 228 s on 32 vCPUs (AMD EPYC).", "single points of a molecule in VASP, in r²SCAN+rVV10 (16 atoms): 227 s on 32 vCPUs (AMD EPYC).", "search over packings with the learned potential PET-MAD-S and D3, 2 runs (60 to 74 atoms): 329 to 525 s each on 32 vCPUs (AMD EPYC).", "rev-vdW-DF2 relaxation in VASP, with the learned potential PET-MAD-S choosing the steps, 6 runs (60 to 74 atoms): 185 to 270 s each on 32 vCPUs (AMD EPYC, Intel Xeon).", "rev-vdW-DF2 relaxation in VASP, with the learned potential PET-MAD-S choosing the steps, 6 runs (28 to 42 atoms): 165 to 384 s each on 16 vCPUs (AMD EPYC).", "single points in VASP, in rev-vdW-DF2, optB88-vdW, BEEF-vdW, 2 runs (60 to 74 atoms): 132 to 299 s each on 32 vCPUs (AMD EPYC, Intel Xeon).", "single points in VASP, in r²SCAN+rVV10, 4 runs (28 to 74 atoms): 146 to 281 s each on 32 vCPUs (AMD EPYC, Intel Xeon).", "single points in VASP, in rev-vdW-DF2, with spin, 2 runs (60 to 74 atoms): 214 to 230 s each on 32 vCPUs (AMD EPYC).", "single points in VASP, in rev-vdW-DF2, optB88-vdW, BEEF-vdW, 2 runs (28 to 42 atoms): 194 to 383 s each on 16 vCPUs (AMD EPYC)."]}